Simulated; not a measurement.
{"material": "amorphous Ge₂₈Si₁₇Sb₈S₂₉.₁Te₁₇.₉", "family": "chalcogenide glasses", "design": {"Ge": 28, "As": 0, "Sb": 8, "Si": 17, "Ga": 0, "chalcogens": {"S": 62, "Te": 38}}, "nominal_atomic_percent": {"Ge": 28, "Si": 17, "Sb": 8, "S": 29.14, "Te": 17.86}, "method": "One small cell of this glass, which a learned potential quenched from the melt. r²SCAN-D3 in the DFT code relaxed the atoms without spin, in a cell whose volume the potential had set, and HSE06 was run on the result. A gap lies between a cell's highest filled and lowest empty levels at Γ. The gap without tail states leaves about four orbitals per hundred atoms out of each band. The formation energy is from the elements' crystals, with no correction. The quench is many orders of magnitude faster than any real melt's, and the glass has no hydrogen or pores, so a deposited film may be denser or lighter. This composition may crystallise or unmix when it is really melted. In tests r²SCAN-D3 lowered the potential's resting cells by 20 to 75 meV/atom, so the potential's structures are approximate.", "check_against_measurements": "None of these values has been checked against measurements.", "atoms_in_the_cell": {"Ge": 22, "S": 23, "Sb": 6, "Si": 13, "Te": 14}, "shows_crystalline_order": false, "formation_energy_ev_per_atom": -0.161, "r2scan_gap_ev": 0.159, "r2scan_gap_without_tail_states_ev": 1.335, "hse06_gap_ev": 0.384, "hse06_gap_without_tail_states_ev": 1.687, "relaxation": {"converged": true, "steps": 22, "energy_change_ev": -2.051, "largest_force_left_ev_per_angstrom": 0.036}, "structure_from_the_learned_potential": {"cubic_cell_side_angstrom": 13.332, "positions_angstrom": {"Ge": [[10.333, 2.404, 2.808], [1.385, 7.315, 2.072], [2.263, 2.39, 8.883], [7.774, 2.336, 3.061], [10.658, 0.692, 11.284], [4.519, 9.121, 4.64], [12.937, 10.213, 12.648], [9.981, 3.935, 7.879], [0.319, 10.138, 10.225], [2.894, 10.055, 10.67], [2.667, 0.595, 12.334], [1.965, 8.669, 4.109], [6.547, 1.802, 8.857], [6.795, 1.387, 12.769], [12.734, 1.181, 12.552], [7.618, 1.476, 6.515], [11.973, 2.821, 0.931], [3.801, 12.466, 10.682], [11.447, 6.773, 12.774], [1.579, 4.436, 12.711], [1.285, 2.372, 11.276], [2.902, 2.371, 4.392]], "S": [[7.586, 8.767, 9.225], [9.65, 9.965, 11.863], [11.814, 3.722, 9.369], [12.28, 8.9, 6.618], [10.916, 4.26, 12.741], [10.03, 1.524, 7.226], [5.5, 7.988, 2.879], [10.365, 10.916, 8.469], [3.158, 9.397, 12.877], [7.089, 11.207, 3.205], [2.287, 9.946, 7.267], [5.496, 0.335, 1.149], [4.056, 8.263, 9.783], [11.221, 3.647, 4.575], [8.842, 8.511, 1.814], [13.229, 1.149, 6.229], [4.911, 7.655, 6.485], [2.17, 1.488, 2.329], [10.847, 7.548, 9.473], [6.463, 9.836, 0.032], [8.256, 7.024, 11.963], [1.713, 6.76, 7.447], [10.809, 0.443, 3.893]], "Sb": [[0.733, 12.484, 0.289], [3.83, 11.685, 3.321], [6.422, 12.977, 10.526], [0.674, 4.305, 1.943], [1.16, 3.233, 6.482], [2.66, 13.133, 8.347]], "Si": [[8.326, 8.83, 13.116], [3.808, 1.605, 0.902], [11.327, 1.738, 5.476], [10.523, 3.115, 10.92], [9.181, 8.342, 10.56], [1.021, 8.446, 6.323], [6.724, 10.155, 5.046], [3.361, 8.148, 7.809], [4.68, 3.814, 1.202], [8.596, 9.939, 7.765], [11.828, 9.324, 8.703], [1.272, 8.523, 13.28], [6.884, 9.379, 2.074]], "Te": [[9.208, 0.404, 0.162], [4.592, 3.551, 8.959], [8.695, 8.66, 5.597], [4.089, 4.62, 3.531], [6.851, 11.65, 7.092], [4.009, 5.384, 12.728], [4.474, 0.37, 5.228], [1.113, 11.12, 3.699], [7.206, 3.963, 0.997], [0.628, 6.667, 11.536], [7.392, 3.807, 5.229], [12.159, 6.602, 2.119], [8.167, 3.667, 10.054], [0.102, 12.626, 9.377]]}}, "structure_relaxed_by_dft": {"cubic_cell_side_angstrom": 13.332, "positions_angstrom": {"Ge": [[10.049, 2.43, 2.885], [2.093, 7.074, 2.02], [2.08, 2.356, 8.809], [7.509, 2.379, 3.322], [9.934, 0.589, 11.144], [4.852, 9.152, 4.685], [13.141, 9.942, 12.706], [10.04, 4.117, 7.924], [0.486, 10.141, 10.298], [3.063, 10.203, 10.742], [2.236, 0.496, 12.447], [2.212, 8.582, 4.107], [6.472, 2.142, 8.733], [6.697, 1.039, 13.133], [12.179, 1.013, 12.245], [7.62, 1.772, 6.298], [11.491, 2.663, 0.81], [3.752, 12.694, 10.766], [11.773, 7.694, 12.931], [1.18, 4.365, 12.563], [0.872, 2.225, 11.207], [2.852, 2.157, 4.542]], "S": [[7.852, 8.584, 8.944], [9.652, 10.171, 11.589], [11.554, 3.729, 9.739], [12.597, 8.521, 6.626], [10.23, 4.152, 12.951], [9.866, 1.727, 7.294], [5.74, 8.133, 2.793], [10.688, 10.718, 8.293], [3.527, 9.479, 12.838], [7.25, 11.349, 3.188], [2.548, 9.999, 7.173], [5.209, 0.056, 1.3], [4.469, 8.673, 9.762], [11.331, 3.578, 4.558], [9.05, 8.715, 1.638], [13.044, 0.945, 6.188], [5.23, 7.726, 6.489], [2.019, 1.104, 2.649], [11.1, 7.485, 9.638], [6.653, 10.133, 13.326], [8.321, 7.207, 11.895], [2.126, 6.823, 7.718], [10.369, 0.424, 4.036]], "Sb": [[0.187, 12.506, 0.333], [3.734, 11.674, 3.502], [6.38, 0.116, 10.597], [0.24, 4.153, 1.735], [0.951, 3.041, 6.397], [2.633, 13.15, 8.392]], "Si": [[8.45, 9.061, 12.959], [3.482, 1.313, 1.057], [11.168, 1.705, 5.506], [10.042, 3.05, 11.091], [9.319, 8.396, 10.431], [1.378, 8.345, 6.414], [7.026, 10.279, 5.037], [3.702, 8.314, 7.84], [4.326, 3.516, 1.219], [8.887, 9.805, 7.544], [12.138, 9.135, 8.67], [1.706, 8.599, 0.124], [7.097, 9.578, 1.999]], "Te": [[9.047, 0.162, 0.375], [4.329, 3.64, 8.286], [8.887, 8.587, 5.353], [4.007, 4.301, 3.598], [7.363, 11.75, 7.041], [3.751, 4.912, 12.586], [4.556, 0.285, 5.319], [1.092, 10.966, 3.857], [6.831, 3.539, 0.761], [0.702, 6.851, 11.676], [7.59, 4.236, 5.278], [12.688, 6.828, 2.131], [7.957, 4.085, 9.861], [0.1, 12.589, 9.468]]}}, "run_times": ["a learned potential's quench at 0.5 K/ps in LAMMPS, 4 melts to a run, 4 runs (399 to 401 atoms): 5,595 to 5,903 s each on 4 vCPUs (AMD EPYC).", "a learned potential's quench of 6 small cells in LAMMPS (78 atoms): 210 s on 4 vCPUs (AMD EPYC).", "r²SCAN-D3 relaxation, 6 runs (78 to 80 atoms): 78 to 614 s each on 16 vCPUs (AMD EPYC, Intel Xeon).", "r²SCAN-D3 single point, 6 runs (78 to 80 atoms): 8 to 31 s each on 16 vCPUs (Intel Xeon).", "HSE06 single point, 6 runs (78 to 80 atoms): 25 to 54 s each on 16 vCPUs (Intel Xeon)."]}